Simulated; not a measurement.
{"reaction": "Ti(N(CH3)2)3Cp + Zn(C2H5)2 → Ti(N(CH3)2)2(C2H5)Cp + Zn(N(CH3)2)(C2H5)", "what": "Exchange of ligands in the gas: N(CH3)2 on Ti changes places with C2H5 on the Zn of Zn(C2H5)2.", "abbreviations": {"Cp": "cyclopentadienyl, C5H5"}, "about": "One reaction of two uncharged molecules in the gas. The first is a precursor for atomic layer or chemical vapour deposition, a fragment of one or the product of its earlier exchanges, and the other a co-reactant, etchant, by-product or radical that it may meet. Such reactions run where doses overlap, and are only analogues of those on a surface. The reaction was listed by rule, so the same pair may react faster in another way, and its molecules may never have been made. Each is taken as a monomer, though some, such as BH3 and many of Al's, dimerise. Formulas show which atoms are joined, and no multiple bonds.", "method": {"program": "PySCF 2.15.1, in Gaussian basis sets with density fitting. Elements beyond Kr have scalar-relativistic core potentials, and lighter ones no relativity.", "search": "The learned potential OrbMol-v2 searched each molecule's shapes, conformers and spins. It sought the path from random guesses with the bonds half made, and by drawing the free molecules together, and followed each saddle down on both sides. Isomers of one complex are taken to interconvert freely.", "structures": "The lowest few forms of each molecule and the lowest path's saddles were relaxed in ωB97X-D3(BJ), in def2-TZVP with def2-SVP on C and H. So were that path's intermediates, and the reactants' complex and the deepest one where the potential binds them by over 34 kJ/mol, in one whole spin. That functional also gave the harmonic vibrations (by finite differences), the dipoles, the Mayer bond orders and the Hirshfeld charges, whose free atoms are spherical, spin-restricted Hartree–Fock ones.", "energies": "Single points on those structures in def2-TZVPD, with no counterpoise correction. ωB97M-V is the main method, and each molecule has the spin that is lowest in it. Open shells are unrestricted, and so is a singlet saddle, pair's complex or molecule with a partly filled d shell, where ωB97X-D3(BJ) finds that lower. Those states were tested for stability only in that functional, from which the others start. The d⁰ molecules of Cr, Ru and Os were tested too, unless a doubt says otherwise, but are taken as open shells only where all four functionals prefer that by 8 kJ/mol or more, since exact exchange favours it. Other singlet molecules are restricted and untested. r²SCAN has no exact exchange, and usually puts barriers too low. Spin–orbit coupling is left out, but for the levels of free O, OH and halogen atoms, which are from separate first-order PBE0 runs in our DFT code.", "thermal_terms": "Ideal gases at 1 bar, of rigid rotors with unscaled harmonic vibrations, each in one conformer. The entropy of modes under about 100 cm⁻¹ is damped by Grimme's formula. All the methods share these terms.", "rates": "Transition-state theory from the free reactants over each saddle, with Eckart's tunnelling. That is in series with their meeting, as hard spheres 5 Å across, and with the products' parting, by detailed balance with such a meeting (or for a single product, with its falling apart at kT/h). They're forward rates, in the limit of high pressure, with any complex in a steady state. An error of 10 kJ/mol changes one eightfold at 300 °C. The shared entropies' error can be tenfold too, and isn't in the spread."}, "known_errors": ["Against measurements on small molecules, ωB97M-V missed three of our five marks. Its reaction enthalpies are off by 7 kJ/mol on average (8%) in 27 cases with no transition metal, which passed, and by 20 (24%) in 14 with one, which missed. Its 16 rates of abstraction are off threefold on average, which passed. Its 12 other rates are off twentyfold, and their changes between like cases by 106%, which missed. The worst are its only two of transition metals: Ti(NMe2)4 with NH3 is ten million times too slow, for no known reason, and Fe(CO)4 with H2, which changes spin, 20,000 times too fast. Its 20 activation energies are off by 7 kJ/mol (42%), which missed. In that order CCSD(T), which lacks that Ti case, is off by 6%, 16%, elevenfold, eightfold and 21%. Four more cases have no calculated rate. Nearly all the rates are of silanes and germanes, and none is of Mo, W, Ru, Rh or Ir, nor of an exchange between centres, a silylation, an addition to an oxo or a transfer of O.", "In 47 random cases with a rate, most of them small, a separate search from other random starts gave one over ten times higher in 1 (2%), by 300,000 times, and over ten times lower in 2.", "DFT refines only the potential's lowest saddle for a stage, unless that fails. "], "molecules": {"Ti(N(CH3)2)3Cp": {"spin": "singlet", "reacting_bonds": ["Ti–N 1.91 Å, order 1.00"], "dipole_D": 0.39, "symmetry_number": 1}, "Zn(C2H5)2": {"spin": "singlet", "reacting_bonds": ["Zn–C 1.96 Å, order 0.97"], "charges_e": ["Zn +0.48"], "dipole_D": 0.13, "symmetry_number": 2}, "Ti(N(CH3)2)2(C2H5)Cp": {"spin": "singlet", "reacting_bonds": ["Ti–C 2.12 Å, order 1.08"], "dipole_D": 1.19, "symmetry_number": 1}, "Zn(N(CH3)2)(C2H5)": {"spin": "singlet", "reacting_bonds": ["Zn–N 1.82 Å, order 0.98"], "charges_e": ["Zn +0.50"], "dipole_D": 0.35, "symmetry_number": 1}}, "reaction_enthalpy_at_298_K_kJ_mol": {"ωB97M-V": 52.2, "PW6B95-D3(BJ)": 56.1, "PBE0-D3(BJ)": 56.3, "r²SCAN-D4": 59.5, "range": "7.3 kJ/mol, 13% of their mean size", "signs": "agree"}, "of_which_zero_point_kJ_mol": -0.6, "reaction_entropy_at_298_K_J_mol_K": 5.0, "ωB97M-V_reaction_free_energy_at_1_bar_kJ_mol": {"100 °C": 50.3, "200 °C": 49.6, "300 °C": 49.0, "400 °C": 48.4}, "paths": [{"whole_spin": "singlet", "tries": 200, "path": "The lowest found. A lower one may exist.", "stages": [{"saddle_between": "an intermediate with both the old and the new bonds and the products' complex, by descents in DFT", "imaginary_mode_cm-1": "46i", "enthalpy_over_the_free_reactants_at_298_K_kJ_mol": {"ωB97M-V": 70.4, "PW6B95-D3(BJ)": 64.1, "PBE0-D3(BJ)": 74.1, "r²SCAN-D4": 72.1, "range": "10.0 kJ/mol, 14% of their mean size", "signs": "agree"}, "of_which_zero_point_kJ_mol": 5.3, "entropy_at_298_K_J_mol_K": -230.3, "parting": ["Ti–N 3.29 Å, order 0.08", "Zn–C 2.63 Å, order 0.10"], "forming": ["Ti–C 2.22 Å, order 0.91", "Zn–N 1.87 Å, order 0.77"], "charge_on_the_first_reactants_atoms_e": -0.05, "structure_Å": "Ti 0.00 0.00 0.00; C 0.61 2.45 1.64; H 1.51 3.10 1.69; H 0.16 2.44 2.65; H -0.11 2.90 0.95; N 0.98 1.11 1.21; C 2.00 0.57 2.08; H 2.94 1.15 2.00; H 1.69 0.60 3.15; H 2.23 -0.47 1.83; C -0.02 2.05 -1.70; H 0.25 3.07 -1.37; H -0.45 2.10 -2.71; H 0.91 1.47 -1.79; N -0.94 1.42 -0.77; C -2.20 2.10 -0.68; H -2.78 2.02 -1.63; H -2.06 3.18 -0.48; H -2.82 1.69 0.13; C 0.24 -0.10 -4.29; H 1.32 -0.14 -4.07; H 0.00 0.96 -4.51; H 0.09 -0.65 -5.25; N -0.54 -0.61 -3.19; C -1.95 -0.46 -3.43; H -2.54 -0.83 -2.58; H -2.31 -0.99 -4.34; H -2.22 0.61 -3.57; C -2.23 -0.93 0.31; H -3.07 -0.51 -0.23; C -1.44 -2.01 -0.13; H -1.66 -2.64 -0.99; C -0.42 -2.24 0.84; H 0.34 -3.01 0.79; C -0.60 -1.30 1.87; H 0.03 -1.20 2.76; C -1.70 -0.47 1.54; H -2.06 0.37 2.12; Zn 0.12 -2.19 -2.41; C 1.83 -0.86 -0.92; H 1.87 -0.94 -2.03; H 2.41 0.07 -0.77; C 2.64 -2.02 -0.32; H 3.68 -2.03 -0.68; H 2.20 -3.00 -0.58; H 2.68 -1.98 0.78; C 0.53 -4.10 -2.26; H -0.34 -4.65 -2.65; H 0.61 -4.40 -1.20; C 1.79 -4.53 -3.02; H 1.99 -5.62 -2.94; H 2.70 -4.02 -2.65; H 1.71 -4.30 -4.10"}], "lowest_complexes_found": [{"what": "the reactants' complex", "enthalpy_over_the_free_reactants_at_298_K_kJ_mol": {"ωB97M-V": -41.4, "PW6B95-D3(BJ)": -39.0, "PBE0-D3(BJ)": -32.1, "r²SCAN-D4": -34.1, "range": "9.3 kJ/mol, 25% of their mean size", "signs": "agree"}, "entropy_at_298_K_J_mol_K": -226.5, "parting": ["Ti–N 1.96 Å, order 0.86", "Zn–C 2.01 Å, order 0.92"], "forming": ["Ti–C 3.85 Å, order 0.07", "Zn–N 2.37 Å, order 0.13"], "other_bonds_between_the_two": ["N–Zn 2.37 Å, order 0.13"], "charge_on_the_first_reactants_atoms_e": 0.24}]}], "rates": {"°C": [100, 200, 300, 400], "log10_rate_constant_cm3_per_molecule_and_s": {"ωB97M-V": [-28.3, -26.0, -24.5, -23.4], "PW6B95-D3(BJ)": [-27.4, -25.3, -24.0, -22.9], "PBE0-D3(BJ)": [-28.8, -26.5, -24.9, -23.7], "r²SCAN-D4": [-28.6, -26.2, -24.7, -23.6], "range": [1.4, 1.2, 0.9, 0.8]}, "ωB97M-V_log10_chance_per_collision": [-18.7, -16.5, -15.0, -13.9], "ωB97M-V_limited_at_300_°C_by": "a saddle", "ωB97M-V_tunnelling_factor_at_the_highest_saddle": [1.0, 1.0, 1.0, 1.0]}, "doubts": ["Some of these results are doubtful; see the notes after them."], "notes_on_the_results": {"doubts": ["In DFT the singlet path stops at an intermediate, and the rest of the way wasn't followed, so a higher saddle may have been missed."]}, "run_times": ["search over shapes, conformers and spins, with the learned potential OrbMol-v2, 2 runs (36 to 38 atoms): 179 to 296 s each on 16 vCPUs (AMD EPYC, Intel Xeon).", "ωB97X-D3(BJ) relaxations and vibrations, and single points in four functionals, in PySCF, 2 runs (36 to 38 atoms): 7,321 to 8,783 s each on 16 vCPUs (AMD EPYC).", "search over shapes, conformers and spins, with the learned potential OrbMol-v2, 2 runs (15 to 17 atoms): 30 to 48 s each on 4 vCPUs (AMD EPYC).", "ωB97X-D3(BJ) relaxations and vibrations, and single points in four functionals, in PySCF, 2 runs (15 to 17 atoms): 303 to 546 s each on 8 vCPUs (AMD EPYC).", "search for a reaction's path, with the learned potential OrbMol-v2 (53 atoms): 6,646 s on 16 vCPUs (AMD EPYC).", "ωB97X-D3(BJ) saddle search and vibrations, and single points in four functionals, in PySCF (53 atoms): 35,927 s on 32 vCPUs (AMD EPYC).", "ωB97X-D3(BJ) relaxation of a complex, its vibrations, and single points in four functionals, in PySCF (53 atoms): 24,447 s on 32 vCPUs (Intel Xeon).", "search for a reaction's path, with the learned potential OrbMol-v2 (53 atoms): 4,997 s on 32 vCPUs (AMD EPYC)."]}